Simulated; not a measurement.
{"property": "cleavage with guests", "host": "Mo", "host_structure": "bcc", "plane": "(1 0 0)", "guest": "He between sites", "coverage": "2.52 per nm², which is 1 in 4 of the plane's own cells", "series": ["The cleavage of bcc Mo on (1 0 0), with guests between sites, 1 in 4 cells", "The cleavage of bcc Mo on (1 0 0), with He between sites"], "definition": "The guests lie in an ordered sheet at the cut. The work of separation is the energy to part the crystal at a cut, per unit area, and so is the sum of the two new faces' energies. The rigid one moves the two sides apart with no atom relaxed, and the traction is its slope with the opening. The relaxed work's change for each guest is the guest's energy on the new face less that in the crystal, which is the segregation energy in Rice and Wang's theory of embrittlement. A negative one weakens the crystal. The number of guests is fixed, as in a fast fracture, and every cell is neutral. The relaxed work takes them from their lowest form in the crystal to their lowest on a face, and the rigid one parts the crystal as it has relaxed around them. The rigid values are those of one cut. The cut one layer further along, or one that leaves the guests on the other half, can be weaker. Other defects of the same atoms in the crystal, such as a guest on a host atom's site, with that atom pushed out, weren't searched, and may be lower. The z axis is the plane's normal, so a slab's upper face is (1 0 0).", "method": "r²SCAN in VASP 6.6.1 (a patched build), on 40 sites that are 15.8 Å thick, in a cell of 6.30 × 6.30 Å, with about 12.5 Å of vacuum once they're apart. The learned potential PET-MAD ranked the plane's cuts, of which r²SCAN's lowest was taken, and searched the clean faces for a reconstruction in this cell. It then relaxed the guest from a grid over the faces and from just under them, and from the crystal's empty spheres near the cut, in 135 relaxations. r²SCAN relaxed the lowest forms, and every value and structure here is DFT's. In the crystal the plane's lattice and the cell's lean were held, and its height relaxed on the coarser mesh, so the traction at no opening isn't quite zero. The guest was given no moment of its own in its relaxations. In the guest's relaxations, the host's own atoms were given moments only on a face whose clean form has some. Proposed forms in which a layer peels off, or a whole dense plane of a clean face slides onto other sites, were left out, since in a metastable crystal they begin another phase. The slab's middle, with 8 of its atoms, was held as in the crystal. The rest was relaxed on 18 k-points, and the energy is on 49 k-points, with Methfessel–Paxton smearing of 0.16 eV and, where its faces differ, a dipole correction. A relaxation had that only if the slab has a gap and its two vacuum levels differ by over 1 eV. The closed cell has the same points in the plane, and its cut was opened by lengthening its third vector, with fewer points along that as it opens, which can move the curve's tail by up to 3% of the work. All values are from plane waves to 600 eV and the PAW datasets Mo_sv_GW and He_GW. Stresses were corrected for the basis's Pulay stress. Moments, parallel on each face, were tried on any d elements among the atoms that lose bonds. A magnetic state is given if it's over 4 meV lower, so where moments are just setting in, a traction can be too high by a few per cent of the peak. PBEsol, RPBE and r²SCAN+rVV10 repeated the key energies, and the traction at r²SCAN's peak, as single points on its structures, strained to their own lattices, but for r²SCAN+rVV10, which is on r²SCAN's. The other functionals had the starting moments of r²SCAN's magnetic states, and tried no others. Bader's charges are from critic2. Neighbours are listed out to 3.33 Å, or to 1.22 times the nearest one's distance if that is more, and gaps are those on the k-mesh. There is no spin–orbit coupling, zero-point motion or temperature.", "known_errors": "Values of this sort haven't been checked against measurements. In a few tests, a finer k-mesh, a thicker slab or single points in a second code, our DFT code, moved a guest's change in the relaxed work by about 0.01 eV, or under 1% of its cell's work. A harder search of 9 random cases moved none by over 0.01 eV. Those forms are included, but a face, or a guest on a site, may have a lower one too. The changes in the rigid work and the traction depend far more on the guest's form, and on how it lies to the cut: with N in AlN, two equally low forms give the first as 0.0 and −1.0 eV. ", "doubts": ["Some of these results are doubtful; see the notes after them."], "change_in_the_relaxed_work_eV_per_guest": {"r2SCAN": -5.36, "PBEsol": -5.18, "RPBE": -5.49, "r2SCAN+rVV10": -5.33}, "agreement_on_that_change": "The methods agree on the sign. They span 0.31 eV, or 6% of their mean size.", "change_in_the_relaxed_work_percent": {"r2SCAN": -31.8, "PBEsol": -29.9, "RPBE": -36.6, "r2SCAN+rVV10": -28.7}, "change_in_the_rigid_work_eV_per_guest": {"r2SCAN": -4.65, "PBEsol": -4.51, "RPBE": -4.53, "r2SCAN+rVV10": -4.67}, "change_in_the_peak_traction_percent": {"r2SCAN": -26.7, "PBEsol": -25.2, "RPBE": -28.6, "r2SCAN+rVV10": -25.6}, "agreement_on_the_traction's_change": "The methods agree on the sign. They span 3.4 percentage points, or 13% of their mean size.", "relaxed_work_of_separation_J_per_m2": {"with_guests": {"r2SCAN": 4.64, "PBEsol": 4.96, "RPBE": 3.77, "r2SCAN+rVV10": 5.33}, "clean": {"r2SCAN": 6.81, "PBEsol": 7.08, "RPBE": 5.96, "r2SCAN+rVV10": 7.48}}, "peak_traction_GPa": {"with_guests": {"r2SCAN": 31.4, "PBEsol": 31.6, "RPBE": 26.5, "r2SCAN+rVV10": 33.2}, "clean": {"r2SCAN": 42.9, "PBEsol": 42.2, "RPBE": 37.1, "r2SCAN+rVV10": 44.6}}, "cut": {"bonds_broken_in_the_cell": "16 Mo–Mo of 2.73 Å, 8 Mo–Mo of 3.15 Å", "outermost_atoms": "4 Mo on both faces", "gap_between_its_atomic_planes_ang": 1.58}, "perfect_crystal_r2SCAN": {"space_group": "Im-3m (229)", "conventional_cell_to_which_the_indices_refer": {"a_ang": 3.151}, "atoms": [{"element": "Mo", "neighbours_ang": "8 Mo at 2.729, 6 Mo at 3.151", "bader_charge_e": 0.0}]}, "guest_in_the_crystal_r2SCAN": {"distance_from_the_cut's_middle_ang": 0.0, "neighbours_ang": "4 Mo at 1.925, 4 Mo at 2.876", "bader_charge_e": -0.19, "expansion_along_the_normal_on_the_coarser_mesh_ang": 0.12, "that_on_the_finer_mesh_estimated_from_its_remaining_stress_ang": 0.09, "starts_on_the_coarser_mesh": [{"start": "one of the search's", "ended": "as the one given"}, {"start": "one of the search's", "energy_eV": 0.02, "distance_from_the_cut's_middle_ang": 0.81, "neighbours_ang": "1 Mo at 1.889, 1 Mo at 1.901, 2 Mo at 1.976, 3 Mo at 2.831, 1 Mo at 2.841"}, {"start": "a shake of the best", "energy_eV": 0.0}], "structure": {"cell_ang": [[6.303, 0.0, 0.0], [0.0, 6.303, 0.0], [0.0, 0.0, 15.872]], "atoms_ang": ["Mo 1.561 -1.573 0.807", "Mo 3.120 -3.141 2.401", "Mo 4.713 -4.718 4.010", "Mo 6.289 -6.293 5.541", "Mo 7.864 -7.870 7.151", "Mo 9.438 -9.445 8.702", "Mo 11.015 -11.020 10.311", "Mo 12.589 -12.597 11.843", "Mo 14.167 -14.189 13.451", "Mo 15.736 -15.748 15.046", "Mo 1.561 1.593 0.807", "Mo 3.124 0.010 2.388", "Mo 4.713 -1.563 4.010", "Mo 6.291 -3.141 5.545", "Mo 7.864 -4.716 7.151", "Mo 9.440 -6.293 8.696", "Mo 11.015 -7.870 10.311", "Mo 12.592 -9.446 11.858", "Mo 14.167 -11.004 13.452", "Mo 15.625 -12.598 14.946", "Mo 4.713 -1.679 0.906", "Mo 6.305 -3.141 2.401", "Mo 7.864 -4.716 3.995", "Mo 9.439 -6.293 5.541", "Mo 11.015 -7.869 7.157", "Mo 12.592 -9.445 8.702", "Mo 14.167 -11.018 10.307", "Mo 15.744 -12.597 11.843", "Mo 17.318 -14.185 13.465", "Mo 18.901 -15.748 15.046", "Mo 4.713 1.704 0.909", "Mo 6.301 0.010 2.388", "Mo 7.864 -1.566 3.995", "Mo 9.437 -3.141 5.545", "Mo 11.015 -4.717 7.157", "Mo 12.591 -6.293 8.696", "Mo 14.167 -7.872 10.308", "Mo 15.742 -9.446 11.858", "Mo 17.318 -11.008 13.464", "Mo 19.011 -12.598 14.946", "He 4.713 -6.285 -0.012"]}}, "guest_on_a_face_r2SCAN": {"face": "upper", "height_over_the_host's_outermost_atom_ang": 5.77, "neighbours_ang": "none within 4.4", "bader_charge_e": 0.0, "work_function_eV": 3.97, "starts_on_the_coarser_mesh": [{"start": "one of the search's", "ended": "as the one given"}, {"start": "a shake of the best", "energy_eV": 0.0}], "structure": {"cell_ang": [[6.303, 0.0, 0.0], [0.0, 6.303, 0.0], [0.0, 0.0, 32.2]], "atoms_ang": ["Mo 1.748 -1.401 6.250", "Mo 3.141 -3.161 7.682", "Mo 4.730 -4.724 9.295", "Mo 6.303 -6.303 10.849", "Mo 7.878 -7.878 12.440", "Mo 9.454 -9.454 14.016", "Mo 11.030 -11.030 15.606", "Mo 12.603 -12.609 17.160", "Mo 14.192 -14.171 18.774", "Mo 15.584 -15.932 20.206", "Mo 1.402 1.401 6.250", "Mo 3.161 0.010 7.681", "Mo 4.724 -1.578 9.295", "Mo 6.303 -3.151 10.849", "Mo 7.878 -4.727 12.440", "Mo 9.454 -6.303 14.016", "Mo 11.030 -7.879 15.606", "Mo 12.609 -9.452 17.160", "Mo 14.171 -11.040 18.774", "Mo 15.930 -12.431 20.206", "Mo 4.554 -1.750 6.250", "Mo 6.313 -3.141 7.681", "Mo 7.875 -4.730 9.295", "Mo 9.454 -6.303 10.849", "Mo 11.030 -7.878 12.440", "Mo 12.606 -9.454 14.016", "Mo 14.181 -11.030 15.606", "Mo 15.760 -12.603 17.160", "Mo 17.323 -14.191 18.774", "Mo 19.081 -15.582 20.206", "Mo 4.899 1.750 6.250", "Mo 6.292 -0.010 7.682", "Mo 7.881 -1.573 9.295", "Mo 9.454 -3.151 10.849", "Mo 11.030 -4.727 12.440", "Mo 12.606 -6.303 14.016", "Mo 14.181 -7.878 15.606", "Mo 15.754 -9.457 17.160", "Mo 17.343 -11.020 18.774", "Mo 18.735 -12.780 20.206", "He 3.795 3.228 25.979"]}}, "clean_slab_r2SCAN": {"work_function_eV": 3.97, "largest_move_from_the_crystal's_sites_ang": 0.27, "gain_over_the_plane's_own_cell_by_reconstructing_J_per_m2": 0.15}, "rigid_opening_with_guests_r2SCAN": {"columns": ["opening_ang", "energy_J_per_m2", "traction_GPa", "largest_moment_muB"], "rows": ["0 | 0.0 | 0.8 | –", "0.25 | 0.316 | 22.3 | –", "0.45 | 0.844 | 29.5 | –", "0.65 | 1.461 | 31.4 | –", "0.9 | 2.228 | 29.3 | –", "1.4 | 3.507 | 21.4 | –", "2.2 | 4.727 | 10.2 | 0.58", "apart | 5.699 | – | 0.64"]}, "rigid_opening_clean_r2SCAN": {"columns": ["opening_ang", "energy_J_per_m2", "traction_GPa", "largest_moment_muB"], "rows": ["0 | 0.0 | -0.46 | –", "0.25 | 0.418 | 31.0 | –", "0.45 | 1.153 | 40.9 | –", "0.65 | 2.0 | 42.9 | –", "0.9 | 3.052 | 40.6 | –", "1.4 | 4.792 | 29.3 | –", "2.2 | 6.391 | 12.4 | 0.62", "apart | 7.573 | – | 0.74"]}, "notes_on_the_results": {"doubts": ["From either of two starts, a single point for PBEsol's value kept under half the moments of the state that it repeats, so it may be another magnetic state's.", "From either of two starts, a single point for RPBE's value kept under half the moments of the state that it repeats, so it may be another magnetic state's.", "r²SCAN gave the host's atoms at the faces moments of up to 0.74 μB, though the crystal isn't a magnet. It tends to overstate metals' magnetism.", "The guest has left the face and is nearly free. The forces there are under the relaxation's tolerance, so its height means little."]}, "run_times": ["r²SCAN relaxation of the crystal, in VASP (1 atoms): 178 s on 16 vCPUs (AMD EPYC).", "a search of cuts and their faces on the learned potential PET-MAD (10 atoms): 68 s on 16 vCPUs (Intel Xeon).", "r²SCAN relaxation of a slab, in VASP (10 atoms): 504 s on 16 vCPUs (AMD EPYC).", "r²SCAN trial of moments, in VASP (10 atoms): 2,384 s on 16 vCPUs (AMD EPYC).", "r²SCAN relaxation of a slab, from a shake, in VASP (10 atoms): 1,091 s on 16 vCPUs (AMD EPYC).", "a search of faces in a wider cell on the learned potential PET-MAD (40 atoms): 252 s on 16 vCPUs (Intel Xeon).", "r²SCAN relaxation of a slab, in VASP, 3 runs (40 to 41 atoms): 1,081 to 5,820 s each on 32 vCPUs (AMD EPYC).", "r²SCAN trial of moments, in VASP (40 atoms): 6,161 s on 32 vCPUs (AMD EPYC).", "r²SCAN relaxation of a slab, from a shake, in VASP, 2 runs (40 to 41 atoms): 6,433 to 6,708 s each on 32 vCPUs (AMD EPYC).", "a search of a guest's sites on the learned potential PET-MAD (40 atoms): 108 s on 16 vCPUs (AMD EPYC).", "r²SCAN single point of the closed cell, in VASP, 3 runs (40 to 41 atoms): 1,000 to 3,146 s each on 32 vCPUs (AMD EPYC).", "r²SCAN single point of a slab, in VASP, 4 runs (40 to 41 atoms): 3,921 to 7,781 s each on 32 vCPUs (AMD EPYC, Intel Xeon).", "r²SCAN single point of a partly opened cut, in VASP, 12 runs (40 to 41 atoms): 1,356 to 12,157 s each on 32 vCPUs (AMD EPYC, Intel Xeon).", "PBEsol relaxation of the crystal, in VASP (1 atoms): 78 s on 16 vCPUs (AMD EPYC).", "PBEsol single point of the closed cell, in VASP, 2 runs (40 to 41 atoms): 855 to 1,649 s each on 32 vCPUs (Intel Xeon).", "PBEsol single point of a slab, in VASP, 6 runs (40 to 41 atoms): 1,994 to 10,170 s each on 32 vCPUs (AMD EPYC, Intel Xeon).", "PBEsol single point of a partly opened cut, in VASP, 2 runs (40 to 41 atoms): 907 to 1,805 s each on 32 vCPUs (Intel Xeon).", "RPBE relaxation of the crystal, in VASP (1 atoms): 36 s on 16 vCPUs (AMD EPYC).", "RPBE single point of the closed cell, in VASP, 2 runs (40 to 41 atoms): 942 to 1,860 s each on 32 vCPUs (AMD EPYC, Intel Xeon).", "RPBE single point of a slab, in VASP, 6 runs (40 to 41 atoms): 1,734 to 6,423 s each on 32 vCPUs (AMD EPYC, Intel Xeon).", "RPBE single point of a partly opened cut, in VASP, 2 runs (40 to 41 atoms): 847 to 1,522 s each on 32 vCPUs (AMD EPYC).", "r²SCAN+rVV10 single point of the closed cell, in VASP, 2 runs (40 to 41 atoms): 1,224 to 2,320 s each on 32 vCPUs (AMD EPYC).", "r²SCAN+rVV10 single point of a slab, in VASP, 4 runs (40 to 41 atoms): 1,966 to 11,360 s each on 32 vCPUs (AMD EPYC).", "r²SCAN+rVV10 single point of a partly opened cut, in VASP, 2 runs (40 to 41 atoms): 1,623 to 1,926 s each on 32 vCPUs (AMD EPYC).", "a search of a guest's sites in the crystal on the learned potential PET-MAD (40 atoms): 86 s on 16 vCPUs (Intel Xeon).", "r²SCAN relaxation of the crystal with its guest, in VASP, 2 runs (41 atoms): 4,797 to 6,323 s each on 32 vCPUs (AMD EPYC).", "r²SCAN relaxation of the crystal with its guest, from a shake, in VASP (41 atoms): 8,306 s on 32 vCPUs (AMD EPYC)."]}